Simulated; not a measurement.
{"formula": "Sc8NiIn3", "space_group": "P6_3mc", "property": "orbital make-up of the electronic states", "method": {"name": "r²SCAN, with Löwdin's projections of the states", "program": "our DFT code", "known_error": "In our tests on 61 crystals, our DFT code and VASP agreed within 0.05 eV on a centre and 1 point on a share nine times in ten, but another choice of orbitals often changes a share by 10 to 60% of itself, and typically moves a centre by 0.1 eV, or by 0.3 for an early metal's d and 0.7 for a metal's p."}, "notes": ["Our DFT code projects the states on free atoms' orbitals, made orthogonal by Löwdin's method, and our own script averages over energy, so counts and shares are approximate.", "A shell's centre is the mean energy of the middle 80% of its filled states, over all its element's atoms, and its marks are the means around their 10% and 90% points. Its count includes its share of the bonds, so a formally empty shell has one too.", "Energies are from the Fermi level, and states are counted down to −12 eV, or −17 for Sc 3d, In 5s and In 5p. A shell may have gaps between its marks, so its centre is a mean and needn't be a level. Weight in a distant band can pull a mark far out, and the centre too.", "Densities of states are of both spins, and are converged to about 5%, except beside narrow peaks and in dips. Those at the Fermi level are averaged over about 0.1 eV, so beside a steep edge they take in its tail.", "The rest of the states lies in shells that aren't named, such as most elements' outer s, or in no orbital, as between the atoms. Most metals' empty p shells aren't projected on, so their neighbours' counts and shares take in part of that weight.", "The d shell of Sc is wide enough to take in part of the neighbours' states, so its weight in the filled states and at the Fermi level can be too high.", "These states are calculated without spin–orbit coupling, which would split In 5p."], "caution": "The crystal's structure or ground state is in some doubt; see the notes after the results.", "structure": {"cell": {"a": 9.764, "c": 6.412}, "sites": [["Sc", "2a", 0, 0, 0], ["Sc", "2b", "1/3", "2/3", 0.1067], ["Sc", "6c", 0.1784, 0.8216, 0.7702], ["Sc", "6c", 0.4723, 0.5277, 0.4888], ["Ni", "2b", "1/3", "2/3", 0.7156], ["In", "6c", 0.1638, 0.8362, 0.2455]], "relaxed_in": "r²SCAN", "starting_structure": "a guess, made by putting other elements into another crystal's structure, and relaxing or resizing it with learned potentials"}, "values": {"filled_shells": {"Sc 3d": {"electrons_per_atom": 1.8, "centre_eV": -1.52, "lower_mark_eV": -3.8, "upper_mark_eV": -0.4}, "Ni 3d": {"electrons_per_atom": 8.8, "centre_eV": -2.41, "lower_mark_eV": -2.7, "upper_mark_eV": -1.8}, "In 5s": {"electrons_per_atom": 1.3, "centre_eV": -6.1, "lower_mark_eV": -7.2, "upper_mark_eV": -3.7}, "In 5p": {"electrons_per_atom": 2.9, "centre_eV": -2.09, "lower_mark_eV": -4.0, "upper_mark_eV": -0.9}}, "states_at_the_fermi_level_per_eV_per_atom": 0.52, "mean_states_per_eV_per_atom_in_ranges_from_the_fermi_level": {"−1.5 to 0 eV": 0.74, "−0.3 to 0 eV": 0.31, "0 to 0.3 eV": 0.98, "0 to 1.5 eV": 1.29}, "shares_at_the_fermi_level_percent": {"Sc 3d": 79, "In 5p": 7, "Ni 3d": 4, "the rest": 9}, "states_at_the_fermi_level_per_eV_per_atom_of_its_element": {"Sc 3d": 0.62, "Ni 3d": 0.27, "In 5s": 0.006, "In 5p": 0.15}}, "ground_state": {"method": "r²SCAN", "program": "our DFT code", "energy_above_hull_meV_per_atom": 0, "magnetic_order": "antiferromagnetic", "kind_of_order_is_decided_in_this_method": false}, "notes_on_the_results": {"notes": ["Within 1.5 eV of the Fermi level the density of states, per eV and atom and averaged over about 0.1 eV, is highest (1.80) at +0.70 eV. Within 1.5 eV of the Fermi level it is lowest (0.26) at −0.25 eV.", "The remaining notes are on the crystal's structure and ground state.", "The magnetic order is undecided, since the lowest states are too close to rank with confidence. DFT often gives a metal weak moments that the real one lacks, so this one's may not be real."]}, "run_times": {"this_property": ["Our DFT code, r²SCAN single point with density of states (48 atoms, 72 k-points, 280-point k-mesh for the density of states, spin-polarised): 36 min on 16 vCPUs (AMD EPYC)."]}}